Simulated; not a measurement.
{"formula": "HfNiSi2", "space_group": "Immm", "property": "plasma frequency and Fermi velocity", "method": {"name": "r²SCAN", "program": "The DFT code and BoltzTraP2 26.3.1", "known_error": "In our tests on 28 metals, its plasma frequencies missed the measured ones by 13% in the median and were mostly too high, most of all in the magnets Fe and FeSn, at 1.7 and 2.6 times the measured."}, "notes": ["BoltzTraP2 interpolated the bands from 2002 irreducible k-points. The sums over the Fermi surface are at 300 K, without spin–orbit coupling. The plasma frequency is Drude's, unscreened. All electrons are taken to have one mean free path λ, which isn't calculated. Correlations that make electrons heavier are left out."], "structure": {"cell": {"a": 5.128, "b": 7.637, "c": 17.159}, "sites": [["Hf", "4i", 0, 0, 0.1387], ["Hf", "8l", 0, 0.2554, 0.4045], ["Ni", "4g", 0, 0.2547, 0], ["Ni", "8k", 0.25, 0.25, 0.25], ["Si", "4e", 0.2615, 0, 0], ["Si", "4f", 0.2678, 0.5, 0], ["Si", "4i", 0, 0, 0.2933], ["Si", "4j", 0.5, 0, 0.214], ["Si", "8l", 0, 0.3496, 0.1402]], "relaxed_in": "r²SCAN", "starting_structure": "a guess, made by putting other elements into another crystal's structure, and relaxing or resizing it with learned potentials"}, "values": {"plasma_frequency_eV": 2.63, "rms_fermi_velocity_1e5_m_per_s": 2.87, "resistivity_times_mean_free_path_1e-16_ohm_m2": 22.3, "lowest_plasma_frequency_eV": 2.4, "highest_plasma_frequency_eV": 2.9, "resistivity_times_mean_free_path_along_best_axis_1e-16_ohm_m2": 18.3, "resistivity_times_mean_free_path_along_worst_axis_1e-16_ohm_m2": 25.4}, "ground_state": {"method": "r²SCAN", "program": "dft", "energy_above_hull_meV_per_atom": 31, "magnetic_order": "none"}, "notes_on_the_results": {"notes": ["The plasma frequency is 2.90 eV along a, 2.58 along c and 2.40 along b, with a root mean square of 2.63. On their own k-mesh, these sums have 0.45 states per eV and atom at the Fermi level.", "The resistivity times λ is 18.3 × 10⁻¹⁶ Ω m² along a, 24.7 along c and 25.4 along b, with a harmonic mean of 22.3."]}, "run_times": {"this_property": ["r²SCAN single point with band energies, 11 runs (24 atoms, 135 k-points): from 15 s (bands at 48 k-points) to 1.8 min (bands at 668 k-points) on 16 vCPUs (Intel Xeon), summing to 12 min.", "BoltzTraP2, band interpolation and Boltzmann transport, 5 runs (24 atoms): from 3 s (8 bands, 48 irreducible k-points) to 23 s (9 bands, 2,002 irreducible k-points) on 4 vCPUs (Intel Xeon), summing to 40 s.", "Together these used 3.3 vCPU-hours."]}}